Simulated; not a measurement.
{"formula": "Pt2Te4Cl", "space_group": "R-3m", "property": "orbital make-up of the electronic states", "method": {"name": "r²SCAN+rVV10, with Löwdin's projections of the states", "program": "our DFT code", "known_error": "In our tests on 61 crystals, our DFT code and VASP agreed within 0.05 eV on a centre and 1 point on a share nine times in ten, but another choice of orbitals often changes a share by 10 to 60% of itself, and typically moves a centre by 0.1 eV, or by 0.3 for an early metal's d and 0.7 for a metal's p."}, "notes": ["Our DFT code projects the states on free atoms' orbitals, made orthogonal by Löwdin's method, and our own script averages over energy, so counts and shares are approximate.", "A shell's centre is the mean energy of the middle 80% of its filled states, over all its element's atoms, and its marks are the means around their 10% and 90% points. Its count includes its share of the bonds, so a formally empty shell has one too.", "Energies are from the Fermi level, and states are counted down to −12 eV, or −17 for Te 5s, Te 5p and Cl 3p. A shell may have gaps between its marks, so its centre is a mean and needn't be a level. Weight in a distant band can pull a mark far out, and the centre too.", "Densities of states are of both spins, and are converged to about 5%, except beside narrow peaks and in dips. Those at the Fermi level are averaged over about 0.1 eV, so beside a steep edge they take in its tail.", "The rest of the states lies in shells that aren't named, such as most elements' outer s, or in no orbital, as between the atoms. Most metals' empty p shells aren't projected on, so their neighbours' counts and shares take in part of that weight.", "These states are calculated without spin–orbit coupling, which would split Pt 5d and Te 5p."], "structure": {"cell": {"a": 4.024, "c": 37.258}, "sites": [["Pt", "6c", 0, 0, 0.4289], ["Te", "6c", 0, 0, 0.1313], ["Te", "6c", 0, 0, 0.2746], ["Cl", "3a", 0, 0, 0]], "relaxed_in": "r²SCAN+rVV10", "starting_structure": "a guess, made by putting other elements into another crystal's structure, and relaxing or resizing it with learned potentials"}, "values": {"filled_shells": {"Pt 5d": {"electrons_per_atom": 8.9, "centre_eV": -3.93, "lower_mark_eV": -5.7, "upper_mark_eV": -2.1}, "Te 5s": {"electrons_per_atom": 1.9, "centre_eV": -11.53, "lower_mark_eV": -13.0, "upper_mark_eV": -5.9}, "Te 5p": {"electrons_per_atom": 4.0, "centre_eV": -3.49, "lower_mark_eV": -6.1, "upper_mark_eV": -0.7}, "Cl 3p": {"electrons_per_atom": 5.5, "centre_eV": -2.66, "lower_mark_eV": -4.6, "upper_mark_eV": -1.1}}, "states_at_the_fermi_level_per_eV_per_atom": 0.25, "mean_states_per_eV_per_atom_in_ranges_from_the_fermi_level": {"−1.5 to 0 eV": 0.57, "−0.3 to 0 eV": 0.36, "0 to 0.3 eV": 0.22, "0 to 1.5 eV": 0.29}, "shares_at_the_fermi_level_percent": {"Te 5p": 73, "Cl 3p": 11, "Pt 5d": 9, "Te 5s": 2, "the rest": 5}, "states_at_the_fermi_level_per_eV_per_atom_of_its_element": {"Pt 5d": 0.078, "Te 5s": 0.009, "Te 5p": 0.31, "Cl 3p": 0.19}}, "ground_state": {"method": "r²SCAN+rVV10", "program": "our DFT code", "energy_above_hull_meV_per_atom": 0, "magnetic_order": "none"}, "notes_on_the_results": {"notes": ["Within 1.5 eV of the Fermi level the density of states, per eV and atom and averaged over about 0.1 eV, is highest (0.74) at −1.10 eV. Within 1.5 eV of the Fermi level it is lowest (0.065) at +0.75 eV."]}, "run_times": {"this_property": ["Our DFT code, r²SCAN+rVV10 single point with density of states (7 atoms, 10×10×10 k-mesh, 19×19×19 k-mesh for the density of states): 60 s on 16 vCPUs (Intel Xeon)."]}}